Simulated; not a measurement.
{"series": "Diffusion of P along interfaces of Mo (bcc)", "what_changes": "the liner or cap", "about": "These values are gathered from the members' own records, and the series may have further members that aren't given here. A pair of members is compared in the methods that have both. The methods disagree on it if two put it in opposite orders, each by more than any stated margin, and it's otherwise too close to tell if one is within that margin. Signs are counted likewise. A percentage is null where the mean size is within the margin. Agreement between methods doesn't show that they're right.", "quantities": [{"quantity": "activation energy in the easiest direction, in eV", "methods_and_checks": ["r²SCAN forms and saddles in the DFT code, from a learned potential's search, with the other methods as single points on those structures, scaled to their own lattices. They're at 0 K, with one defect in a small periodic cell. Each activation energy counts from the lowest state in its own cell, so an interface that binds the mover can have a higher one than the crystal and still carry more. H, B, C, N and O were made to travel only as interstitials. Guests weren't tried inside the liner or cap. This sort missed its lab check, of activation energies along wires' interfaces. Differences between liners or caps were off by 0.39 eV, or 128% of their measured size. Real liners and caps are often amorphous, and ours are crystals."], "members": [{"member": "coincidence interface of Mo(001) with TiN(001)", "r²SCAN": 3.14, "PBEsol": 3.3, "RPBE": 2.86}, {"member": "coincidence interface of Mo(110) with Si-terminated 3C-SiC(111)", "r²SCAN": 1.95, "PBEsol": 2.1, "RPBE": 1.82}, {"member": "coincidence interface of Mo(110) with Ta-terminated WC-type TaN(0001)", "r²SCAN": 3.89, "PBEsol": 3.76, "RPBE": 3.47}, {"member": "coincidence interface of Mo(110) with Ti-terminated TiN(111)", "r²SCAN": 3.45, "PBEsol": 3.55, "RPBE": 3.23}, {"member": "coincidence interface of Mo(110) with β-Si3N4(0001)", "r²SCAN": 3.77, "PBEsol": 3.77, "RPBE": 3.53}], "agreement": {"margin": 0.05, "all methods": {"on_each_member's_sign": {"agree": 5, "disagree": 0}, "on_each_pair's_order": {"agree": 9, "disagree": 1}}, "PBEsol against r²SCAN": {"on_each_member's_sign": {"agree": 5, "disagree": 0}, "on_each_pair's_order": {"agree": 9, "disagree": 0, "too_close_to_tell": 1}, "mean_difference": 0.056, "mean_absolute_difference_as_percent_of_the_mean_size": 3.3, "mean_absolute_difference_in_changes_between_members_as_percent_of_their_mean_size": 16.2}, "RPBE against r²SCAN": {"on_each_member's_sign": {"agree": 5, "disagree": 0}, "on_each_pair's_order": {"agree": 9, "disagree": 1}, "mean_difference": -0.258, "mean_absolute_difference_as_percent_of_the_mean_size": 8.0, "mean_absolute_difference_in_changes_between_members_as_percent_of_their_mean_size": 14.2}}}, {"quantity": "segregation energy of the lowest state, in eV (negative where it's bound)", "methods_and_checks": ["r²SCAN forms and saddles in the DFT code, from a learned potential's search, with the other methods as single points on those structures, scaled to their own lattices. They're at 0 K, with one defect in a small periodic cell. Each activation energy counts from the lowest state in its own cell, so an interface that binds the mover can have a higher one than the crystal and still carry more. H, B, C, N and O were made to travel only as interstitials. Guests weren't tried inside the liner or cap. This sort missed its lab check, of activation energies along wires' interfaces. Differences between liners or caps were off by 0.39 eV, or 128% of their measured size. Real liners and caps are often amorphous, and ours are crystals."], "members": [{"member": "coincidence interface of Mo(001) with TiN(001)", "r²SCAN": -2.61, "PBEsol": -2.44, "RPBE": -2.41}, {"member": "coincidence interface of Mo(110) with Si-terminated 3C-SiC(111)", "r²SCAN": -1.26, "PBEsol": -1.18, "RPBE": -1.19}, {"member": "coincidence interface of Mo(110) with Ta-terminated WC-type TaN(0001)", "r²SCAN": -0.64, "PBEsol": -0.59, "RPBE": -0.58}, {"member": "coincidence interface of Mo(110) with Ti-terminated TiN(111)", "r²SCAN": -0.9, "PBEsol": -0.77, "RPBE": -0.81}, {"member": "coincidence interface of Mo(110) with β-Si3N4(0001)", "r²SCAN": -1.64, "PBEsol": -1.39, "RPBE": -1.61}], "agreement": {"margin": 0.05, "all methods": {"on_each_member's_sign": {"agree": 5, "disagree": 0}, "on_each_pair's_order": {"agree": 10, "disagree": 0}}, "PBEsol against r²SCAN": {"on_each_member's_sign": {"agree": 5, "disagree": 0}, "on_each_pair's_order": {"agree": 10, "disagree": 0}, "mean_difference": 0.136, "mean_absolute_difference_as_percent_of_the_mean_size": 9.6, "mean_absolute_difference_in_changes_between_members_as_percent_of_their_mean_size": 10.5}, "RPBE against r²SCAN": {"on_each_member's_sign": {"agree": 5, "disagree": 0}, "on_each_pair's_order": {"agree": 10, "disagree": 0}, "mean_difference": 0.09, "mean_absolute_difference_as_percent_of_the_mean_size": 6.4, "mean_absolute_difference_in_changes_between_members_as_percent_of_their_mean_size": 7.9}}}, {"quantity": "activation energy in the easiest direction less the perfect crystal's, in eV", "methods_and_checks": ["r²SCAN forms and saddles in the DFT code, from a learned potential's search, with the other methods as single points on those structures, scaled to their own lattices. They're at 0 K, with one defect in a small periodic cell. Each activation energy counts from the lowest state in its own cell, so an interface that binds the mover can have a higher one than the crystal and still carry more. H, B, C, N and O were made to travel only as interstitials. Guests weren't tried inside the liner or cap. This sort missed its lab check, of activation energies along wires' interfaces. Differences between liners or caps were off by 0.39 eV, or 128% of their measured size. Real liners and caps are often amorphous, and ours are crystals."], "members": [{"member": "coincidence interface of Mo(001) with TiN(001)", "r²SCAN": -0.9, "PBEsol": -0.61, "RPBE": -0.76}, {"member": "coincidence interface of Mo(110) with Si-terminated 3C-SiC(111)", "r²SCAN": -2.08, "PBEsol": -1.81, "RPBE": -1.81}, {"member": "coincidence interface of Mo(110) with Ta-terminated WC-type TaN(0001)", "r²SCAN": -0.15, "PBEsol": -0.15, "RPBE": -0.15}, {"member": "coincidence interface of Mo(110) with Ti-terminated TiN(111)", "r²SCAN": -0.59, "PBEsol": -0.36, "RPBE": -0.39}, {"member": "coincidence interface of Mo(110) with β-Si3N4(0001)", "r²SCAN": -0.27, "PBEsol": -0.13, "RPBE": -0.09}], "agreement": {"margin": 0.05, "all methods": {"on_each_member's_sign": {"agree": 5, "disagree": 0}, "on_each_pair's_order": {"agree": 9, "disagree": 1}}, "PBEsol against r²SCAN": {"on_each_member's_sign": {"agree": 5, "disagree": 0}, "on_each_pair's_order": {"agree": 9, "disagree": 0, "too_close_to_tell": 1}, "mean_difference": 0.186, "mean_absolute_difference_as_percent_of_the_mean_size": 23.3, "mean_absolute_difference_in_changes_between_members_as_percent_of_their_mean_size": 15.8}, "RPBE against r²SCAN": {"on_each_member's_sign": {"agree": 5, "disagree": 0}, "on_each_pair's_order": {"agree": 9, "disagree": 1}, "mean_difference": 0.158, "mean_absolute_difference_as_percent_of_the_mean_size": 19.8, "mean_absolute_difference_in_changes_between_members_as_percent_of_their_mean_size": 13.4}}}, {"quantity": "activation energy of that mover's dilute flux in the easiest direction less the perfect crystal's, in eV (with the segregation energy counted)", "methods_and_checks": ["r²SCAN forms and saddles in the DFT code, from a learned potential's search, with the other methods as single points on those structures, scaled to their own lattices. They're at 0 K, with one defect in a small periodic cell. Each activation energy counts from the lowest state in its own cell, so an interface that binds the mover can have a higher one than the crystal and still carry more. H, B, C, N and O were made to travel only as interstitials. Guests weren't tried inside the liner or cap. This sort missed its lab check, of activation energies along wires' interfaces. Differences between liners or caps were off by 0.39 eV, or 128% of their measured size. Real liners and caps are often amorphous, and ours are crystals."], "members": [{"member": "coincidence interface of Mo(001) with TiN(001)", "r²SCAN": -3.51, "PBEsol": -3.05, "RPBE": -3.17}, {"member": "coincidence interface of Mo(110) with Si-terminated 3C-SiC(111)", "r²SCAN": -3.35, "PBEsol": -2.99, "RPBE": -2.99}, {"member": "coincidence interface of Mo(110) with Ta-terminated WC-type TaN(0001)", "r²SCAN": -0.78, "PBEsol": -0.74, "RPBE": -0.73}, {"member": "coincidence interface of Mo(110) with Ti-terminated TiN(111)", "r²SCAN": -1.49, "PBEsol": -1.13, "RPBE": -1.2}, {"member": "coincidence interface of Mo(110) with β-Si3N4(0001)", "r²SCAN": -1.91, "PBEsol": -1.52, "RPBE": -1.7}], "agreement": {"margin": 0.05, "all methods": {"on_each_member's_sign": {"agree": 5, "disagree": 0}, "on_each_pair's_order": {"agree": 10, "disagree": 0}}, "PBEsol against r²SCAN": {"on_each_member's_sign": {"agree": 5, "disagree": 0}, "on_each_pair's_order": {"agree": 10, "disagree": 0}, "mean_difference": 0.322, "mean_absolute_difference_as_percent_of_the_mean_size": 14.6, "mean_absolute_difference_in_changes_between_members_as_percent_of_their_mean_size": 11.9}, "RPBE against r²SCAN": {"on_each_member's_sign": {"agree": 5, "disagree": 0}, "on_each_pair's_order": {"agree": 10, "disagree": 0}, "mean_difference": 0.25, "mean_absolute_difference_as_percent_of_the_mean_size": 11.3, "mean_absolute_difference_in_changes_between_members_as_percent_of_their_mean_size": 10.2}}}]}